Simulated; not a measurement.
{"formula": "LaPdAuGe2", "space_group": "P4/nmm", "property": "Bader charges", "method": {"name": "r²SCAN, with Bader's analysis of the density", "program": "our DFT code", "known_error": "In our tests on over 100 crystals, our DFT code's and VASP's mean charges of an element differed by 0.01 e in the median, and by about 0.3 e at most, in perchlorates, where our DFT code's match a calculation with all the electrons."}, "notes": ["A Bader charge is not an oxidation state: in a salt it's usually smaller, and in an alloy it also counts how the atoms share the space.", "Our own script averages the atoms' charges, and gives any maximum of the density on a bond between two like atoms of a non-metal or metalloid to those atoms.", "Electrons between the atoms, as in an electride, count as an atom's unless the density has a maximum there.", "The values leave out spin–orbit coupling."], "structure": {"origin_choice": 2, "cell": {"a": 4.427, "c": 10.278}, "sites": [["La", "2c", 0.25, 0.25, 0.2546], ["Pd", "2c", 0.25, 0.25, 0.6179], ["Au", "2a", 0.75, 0.25, 0], ["Ge", "2b", 0.75, 0.25, 0.5], ["Ge", "2c", 0.25, 0.25, 0.8573]], "relaxed_in": "r²SCAN", "starting_structure": "a guess, made by putting other elements into another crystal's structure, and relaxing or resizing it with learned potentials"}, "values": {"mean_charges_e": {"La": 1.62, "Pd": -0.84, "Au": -0.72, "Ge": -0.03}, "mean_basin_volumes_Å3": {"La": 21.9, "Pd": 20.4, "Au": 22.6, "Ge": 17.9}}, "ground_state": {"method": "r²SCAN", "program": "our DFT code", "energy_above_hull_meV_per_atom": 0, "magnetic_order": "none"}, "run_times": {"this_property": ["Our DFT code, r²SCAN single point with Bader charges (10 atoms, 432 k-points): 25 s on 4 vCPUs (AMD EPYC)."]}}